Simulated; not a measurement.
{"property": "segregation of a dopant, solute or vacancy to a planar fault", "host": "InN", "host_structure": "wurtzite", "fault": "inversion domain boundary of the type IDB* on (1 0 -1 0)", "guest": "C on a site of N, at a charge of −1", "series": ["Guests on sites of N at the inversion domain boundary of the type IDB* on (1 0 -1 0) in wurtzite InN"], "definition": "A segregation energy is that of the cell with the guest at a site, less that with it at the reference, 8.2 Å from the fault's middle. A negative one means that the fault binds the guest. The two elements change places across the boundary, and one side is shifted by c/2, so that as built no like atoms bond. The cell has a uniform background of opposite charge, and no free carriers. The record is for this charge alone, which needn't be the stable one.", "method": "r²SCAN, with plane waves and PAW, in a fixed periodic cell of 288 sites, in which the faults lie 18 Å apart and the guest 10.6 Å from its images. The learned potential PET-MAD, which knows no charge, relaxed 24 starts, with the guest or its neighbours pushed off each site. r²SCAN relaxed every atom, from each ideal site, shaken and without symmetry. The plane waves faded out smoothly about a cutoff of 510 eV, with Gaussian smearing of 0.01 eV, and energies are taken to zero width. The k-mesh was 2×2×1, shifted off Γ. The DFT code's search for lower electronic states ran on each final structure, and included magnetic ones. HSE06 and PBEsol repeated the main sites as single points on r²SCAN's structures, at 480 and 480 eV. The structures were scaled by 0.998 for PBEsol, which brings the pure host to that functional's own volume. There is no spin–orbit coupling, and no vibration or temperature. Neighbours are listed out to 2.64 Å, or to 1.22 times the nearest one's distance if that is more.", "known_errors": "No segregation energy has been checked against a measurement. Wider or longer cells moved ten guests' energies by 0.003 eV (3%) on average, and at most by 0.019. A search with about three times the starts, and harder shakes, changed one of 32 cases drawn at random by over 0.01 eV: an interstitial H, by 0.08. None of those guests had a lone pair.", "segregation_energy_on_the_site_nearest_the_fault's_middle_eV": {"r2SCAN": 0.147, "HSE06": 0.158, "PBEsol": 0.14}, "agreement": "The methods agree on the sign. They span 0.018, or 12% of their mean size.", "lowest_site_near_the_fault": {"height_ang": -2.08, "segregation_energy_eV": {"r2SCAN": -0.039, "HSE06": -0.04, "PBEsol": -0.034}}, "sites": [{"height_ang": -1.08, "segregation_energy_eV": {"r2SCAN": 0.147, "HSE06": 0.158, "PBEsol": 0.14}, "r2SCAN": {"without_the_guest": {"neighbours_ang": "2 In at 2.141, 1 In at 2.161, 1 In at 2.207", "bader_charge_e": -1.56}, "neighbours_ang": "2 In at 2.130, 1 In at 2.148, 1 In at 2.201", "move_off_the_site_ang": 0.05, "bader_charge_e": -1.53, "gap_on_a_mesh_that_misses_the_band_edges_eV": 0.72}}, {"height_ang": -2.08, "segregation_energy_eV": {"r2SCAN": -0.039, "HSE06": -0.04, "PBEsol": -0.034}, "r2SCAN": {"without_the_guest": {"neighbours_ang": "2 In at 2.145, 2 In at 2.166", "bader_charge_e": -1.55}, "neighbours_ang": "2 In at 2.135, 2 In at 2.152", "move_off_the_site_ang": 0.01, "bader_charge_e": -1.51, "gap_on_a_mesh_that_misses_the_band_edges_eV": 0.84}}, {"height_ang": -4.13, "segregation_energy_eV": {"r2SCAN": 0.029}, "r2SCAN": {"without_the_guest": {"neighbours_ang": "2 In at 2.160, 2 In at 2.167", "bader_charge_e": -1.55}, "neighbours_ang": "2 In at 2.146, 2 In at 2.154", "move_off_the_site_ang": 0.0, "bader_charge_e": -1.51, "gap_on_a_mesh_that_misses_the_band_edges_eV": 0.86}}, {"height_ang": -5.15, "segregation_energy_eV": {"r2SCAN": -0.007}, "r2SCAN": {"without_the_guest": {"neighbours_ang": "3 In at 2.160, 1 In at 2.171", "bader_charge_e": -1.55}, "neighbours_ang": "3 In at 2.147, 1 In at 2.158", "move_off_the_site_ang": 0.01, "bader_charge_e": -1.51, "gap_on_a_mesh_that_misses_the_band_edges_eV": 0.87}}, {"height_ang": -7.2, "segregation_energy_eV": {"r2SCAN": 0.006}, "r2SCAN": {"without_the_guest": {"neighbours_ang": "3 In at 2.162, 1 In at 2.170", "bader_charge_e": -1.55}, "neighbours_ang": "3 In at 2.148, 1 In at 2.158", "move_off_the_site_ang": 0.0, "bader_charge_e": -1.51, "gap_on_a_mesh_that_misses_the_band_edges_eV": 0.87}}, {"height_ang": -8.22, "role": "the reference", "stands_at_eV": 0.0, "r2SCAN": {"without_the_guest": {"neighbours_ang": "3 In at 2.161, 1 In at 2.171", "bader_charge_e": -1.55}, "neighbours_ang": "3 In at 2.147, 1 In at 2.158", "move_off_the_site_ang": 0.01, "bader_charge_e": -1.51, "gap_on_a_mesh_that_misses_the_band_edges_eV": 0.87}}], "clean_fault_r2SCAN": {"energy_mJ_per_m2": 209, "expansion_along_the_normal_ang": 0.058, "volume_for_each_site_ang3": 15.64}, "perfect_crystal_r2SCAN": {"space_group": "P6_3mc (186)", "unstrained_cell_to_which_the_indices_refer": {"a_ang": 3.548, "b_ang": 3.548, "c_ang": 5.722, "alpha": 90.0, "beta": 90.0, "gamma": 120.0}, "bulk_modulus_at_fixed_shape_and_sites_GPa": 140, "unstrained_gap_eV": 0.08}, "structures_r2SCAN": {"about": "The atoms are those nearest the guest, in Å from it, with z along the fault's normal.", "cell_ang": [[10.643, 0.0, 0.0], [0.0, 11.444, 0.0], [0.0, 0.0, 36.984]], "at_a_height_of_-1.08_ang": ["C 0.000 0.000 0.000", "In -1.774 -0.634 -0.994", "In 1.774 -0.634 -0.994", "In 0.001 0.014 2.148", "In 0.000 2.201 -0.025", "N 0.001 2.265 2.175", "In 0.000 -3.407 -0.009", "N -1.798 -2.819 -1.031", "N 1.798 -2.819 -1.031", "N -1.794 0.057 -3.080", "N 1.794 0.057 -3.080", "N 3.568 0.048 -0.012", "N -3.567 0.048 -0.012", "N -1.778 2.964 -1.015", "N 1.778 2.964 -1.015", "N -1.785 -0.638 3.195", "N 1.786 -0.638 3.195"], "at_the_reference": ["C 0.000 0.000 0.000", "In 1.760 -0.689 1.018", "In -1.760 -0.689 1.018", "In 0.000 -0.687 -2.035", "In 0.000 2.158 0.002", "In 0.000 -3.510 0.001", "N 1.793 -2.883 1.040", "N -1.792 -2.883 1.040", "N 0.000 -2.882 -2.075", "N 1.782 2.903 1.032", "N -1.782 2.903 1.032", "N 0.000 2.903 -2.061", "N 3.567 0.000 0.010", "N -3.567 -0.001 0.010", "N 1.782 -0.004 -3.106", "N -1.782 -0.003 -3.106", "N 1.794 -0.004 3.102", "N -1.794 -0.004 3.101"]}, "run_times": ["r²SCAN relaxation of the perfect crystal, in the DFT code (4 atoms): 14 s on 8 vCPUs (AMD EPYC).", "a search of a boundary's structures on the learned potential PET-MAD (48 atoms): 53 s on 16 vCPUs (AMD EPYC).", "r²SCAN relaxation of a fault, with single points of it and of the perfect crystal, in the DFT code (48 atoms): 321 s on 16 vCPUs (AMD EPYC).", "a search of a guest's sites and forms on the learned potential PET-MAD (288 atoms): 106 s on 16 vCPUs (Intel Xeon).", "r²SCAN runs of the wide cell without a guest, in the DFT code, 2 runs (288 atoms): 55 to 540 s each on 16 vCPUs (Intel Xeon).", "r²SCAN relaxation and single point of a guest at one site, in the DFT code, 2 runs (288 atoms): 1,610 to 2,003 s each on 16 vCPUs (AMD EPYC, Intel Xeon).", "r²SCAN relaxation and single point of a guest at one site, in the DFT code, 4 runs (288 atoms): 33 to 38 s each on one H100.", "HSE06 single points on r²SCAN's structures, in the DFT code (288 atoms): 146 s on one H100.", "PBEsol search for the perfect crystal's volume, in the DFT code (4 atoms): 5 s on 8 vCPUs (AMD EPYC).", "PBEsol single points on r²SCAN's structures, in the DFT code, 3 runs (288 atoms): 1,101 to 1,628 s each on 16 vCPUs (AMD EPYC 9755, Intel Xeon)."]}